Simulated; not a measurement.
{"formula": "TiNbP", "space_group": "Pnma", "property": "Bader charges", "method": {"name": "r²SCAN, with Bader's analysis of the density", "program": "our DFT code", "known_error": "In our tests on over 100 crystals, our DFT code's and VASP's mean charges of an element differed by 0.01 e in the median, and by about 0.3 e at most, in perchlorates, where our DFT code's match a calculation with all the electrons."}, "notes": ["A Bader charge is not an oxidation state: in a salt it's usually smaller, and in an alloy it also counts how the atoms share the space.", "Our own script averages the atoms' charges, and gives any maximum of the density on a bond between two like atoms of a non-metal or metalloid to those atoms.", "Electrons between the atoms, as in an electride, count as an atom's unless the density has a maximum there."], "caution": "The crystal's structure or ground state is in some doubt; see the notes after the results.", "structure": {"cell": {"a": 6.478, "b": 3.464, "c": 8.013}, "sites": [["Ti", "4c", 0.1425, 0.25, 0.0625], ["Nb", "4c", 0.0354, 0.25, 0.6736], ["P", "4c", 0.2594, 0.25, 0.3617]], "relaxed_in": "r²SCAN", "starting_structure": "a guess, made by putting other elements into another crystal's structure, and relaxing or resizing it with learned potentials"}, "values": {"mean_charges_e": {"Ti": 1.1, "Nb": 0.76, "P": -1.86}, "mean_basin_volumes_Å3": {"Ti": 10.3, "Nb": 15.9, "P": 18.8}}, "ground_state": {"method": "r²SCAN", "program": "our DFT code", "energy_above_hull_meV_per_atom": 0, "magnetic_order": "none"}, "notes_on_the_results": {"notes": ["The remaining notes are on the crystal's structure and ground state.", "Learned potentials relaxed some other structures of this formula and put them higher, and DFT didn't calculate them, so one may still be lower."]}, "run_times": {"this_property": ["Our DFT code, r²SCAN single point with Bader charges (12 atoms, 504 k-points): 15 s on 16 vCPUs (AMD EPYC)."]}}